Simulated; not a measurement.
{"series": "Pairs of C on a site of O with a defect on a site of Hf in polar Hf0.5Zr0.5O2 with its cations ordered, at the charge +3", "what_changes": "the partner", "about": "These values are gathered from the members' own records, and the series may have further members that aren't given here. A pair of members is compared in the methods that have both. The methods disagree on it if two put it in opposite orders, each by more than any stated margin, and it's otherwise too close to tell if one is within that margin. Signs are counted likewise. A percentage is null where the mean size is within the margin. Agreement between methods doesn't show that they're right.", "quantities": [{"quantity": "the relaxation volume with the Fermi level tied to the conduction band's edge, in Å³", "methods_and_checks": ["Plane-wave PAW DFT, from supercells' stresses, with each method on its own lattice. Against measurements, and as a share of their mean size, HSE06 missed the volumes of 12 dopants in Si, Ge, GaAs and diamond by 20% on average, the pressure shifts of 16 levels in Si, Ge, GaAs and InP by 19%, and the traceless dipoles of 6 defects in Si and diamond by 26%, with every clear sign right. Most of those levels' shifts are largely the band's own. No other host was checked, and so no oxide or nitride."], "members": [{"member": "Al on a site of Hf", "HSE06": 10.1, "DD-r²SCAN": 10.7, "r²SCAN": 11.0}, {"member": "Ga on a site of Hf", "HSE06": 13.5, "DD-r²SCAN": 13.6, "r²SCAN": 14.1}, {"member": "Ta on a site of Hf", "HSE06": 9.9, "DD-r²SCAN": 10.5, "r²SCAN": 10.8}], "agreement": {"margin": 0.7, "all methods": {"on_each_member's_sign": {"agree": 3, "disagree": 0}, "on_each_pair's_order": {"agree": 2, "disagree": 0, "too_close_to_tell": 1}}, "DD-r²SCAN against HSE06": {"on_each_member's_sign": {"agree": 3, "disagree": 0}, "on_each_pair's_order": {"agree": 2, "disagree": 0, "too_close_to_tell": 1}, "mean_difference": 0.433, "mean_absolute_difference_as_percent_of_the_mean_size": 3.9, "mean_absolute_difference_in_changes_between_members_as_percent_of_their_mean_size": 13.9}, "r²SCAN against HSE06": {"on_each_member's_sign": {"agree": 3, "disagree": 0}, "on_each_pair's_order": {"agree": 2, "disagree": 0, "too_close_to_tell": 1}, "mean_difference": 0.8, "mean_absolute_difference_as_percent_of_the_mean_size": 7.2, "mean_absolute_difference_in_changes_between_members_as_percent_of_their_mean_size": 8.3}}}]}